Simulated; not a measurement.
{"series": "Ordered monolayers: R = pentafluorophenyl; bare GaN(10-10); 2.43 molecules per nm²", "what_changes": "the head", "about": "These values are gathered from the members' own records, and the series may have further members that aren't given here. A pair of members is compared in the methods that have both. The methods disagree on it if two put it in opposite orders, each by more than any stated margin, and it's otherwise too close to tell if one is within that margin. Signs are counted likewise. A percentage is null where the mean size is within the margin. Agreement between methods doesn't show that they're right.", "quantities": [{"quantity": "the energy of the equation, per molecule, in eV", "methods_and_checks": ["Plane-wave PAW DFT in VASP 6.6.1, at 0 K with no vibrations. rev-vdW-DF2 relaxed the structures, and r²SCAN+rVV10, optB88-vdW and BEEF-vdW are single points on those. These calculations missed our marks against measured monolayers, as their changes of work function are off by 69 to 87%, mostly too negative, and their energies are unchecked. A second, harder search of 55 random layers found a packing over 0.1 eV lower for 3 of them, by up to 0.3 eV (16%). It moved their changes of work function, which depend strongly on the packing, by about 0.14 eV (12%) on average, and by up to 1.6 eV."], "members": [{"member": "R–COOH → RCOO* + H*", "rev-vdW-DF2": -3.74, "r²SCAN+rVV10": -4.17, "optB88-vdW": -4.07, "BEEF-vdW": -3.46}, {"member": "R–PO(OH)₂ → RPO₃H* + H*", "note": "Protons moved as it relaxed. In each cell the molecules have given 4 to the face, where by the equation they give 2. The values are of the relaxed structure.", "rev-vdW-DF2": -5.41, "r²SCAN+rVV10": -5.9, "optB88-vdW": -5.75, "BEEF-vdW": -5.13}, {"member": "R–SH → RS* + H*", "rev-vdW-DF2": -3.09, "r²SCAN+rVV10": -3.44, "optB88-vdW": -3.34, "BEEF-vdW": -2.89}], "agreement": {"margin": 0.1, "all methods": {"on_each_member's_sign": {"agree": 3, "disagree": 0}, "on_each_pair's_order": {"agree": 3, "disagree": 0}}, "r²SCAN+rVV10 against rev-vdW-DF2": {"on_each_member's_sign": {"agree": 3, "disagree": 0}, "on_each_pair's_order": {"agree": 3, "disagree": 0}, "mean_difference": -0.423, "mean_absolute_difference_as_percent_of_the_mean_size": 10.4, "mean_absolute_difference_in_changes_between_members_as_percent_of_their_mean_size": 6.0}, "optB88-vdW against rev-vdW-DF2": {"on_each_member's_sign": {"agree": 3, "disagree": 0}, "on_each_pair's_order": {"agree": 3, "disagree": 0}, "mean_difference": -0.307, "mean_absolute_difference_as_percent_of_the_mean_size": 7.5, "mean_absolute_difference_in_changes_between_members_as_percent_of_their_mean_size": 3.9}, "BEEF-vdW against rev-vdW-DF2": {"on_each_member's_sign": {"agree": 3, "disagree": 0}, "on_each_pair's_order": {"agree": 3, "disagree": 0}, "mean_difference": 0.253, "mean_absolute_difference_as_percent_of_the_mean_size": 6.2, "mean_absolute_difference_in_changes_between_members_as_percent_of_their_mean_size": 3.4}}}, {"quantity": "the change of work function, in eV", "methods_and_checks": ["Plane-wave PAW DFT in VASP 6.6.1, at 0 K with no vibrations. rev-vdW-DF2 relaxed the structures, and r²SCAN+rVV10, optB88-vdW and BEEF-vdW are single points on those. These calculations missed our marks against measured monolayers, as their changes of work function are off by 69 to 87%, mostly too negative, and their energies are unchecked. A second, harder search of 55 random layers found a packing over 0.1 eV lower for 3 of them, by up to 0.3 eV (16%). It moved their changes of work function, which depend strongly on the packing, by about 0.14 eV (12%) on average, and by up to 1.6 eV."], "members": [{"member": "R–COOH → RCOO* + H*", "rev-vdW-DF2": -0.48, "r²SCAN+rVV10": -0.45, "optB88-vdW": -0.47, "BEEF-vdW": -0.4}, {"member": "R–PO(OH)₂ → RPO₃H* + H*", "note": "Protons moved as it relaxed. In each cell the molecules have given 4 to the face, where by the equation they give 2. The values are of the relaxed structure.", "rev-vdW-DF2": 1.76, "r²SCAN+rVV10": 1.86, "optB88-vdW": 1.78, "BEEF-vdW": 1.94}, {"member": "R–SH → RS* + H*", "rev-vdW-DF2": 0.4, "r²SCAN+rVV10": 0.45, "optB88-vdW": 0.41, "BEEF-vdW": 0.5}], "agreement": {"margin": 0.3, "all methods": {"on_each_member's_sign": {"agree": 3, "disagree": 0}, "on_each_pair's_order": {"agree": 3, "disagree": 0}}, "r²SCAN+rVV10 against rev-vdW-DF2": {"on_each_member's_sign": {"agree": 3, "disagree": 0}, "on_each_pair's_order": {"agree": 3, "disagree": 0}, "mean_difference": 0.06, "mean_absolute_difference_as_percent_of_the_mean_size": 6.8, "mean_absolute_difference_in_changes_between_members_as_percent_of_their_mean_size": 3.1}, "optB88-vdW against rev-vdW-DF2": {"on_each_member's_sign": {"agree": 3, "disagree": 0}, "on_each_pair's_order": {"agree": 3, "disagree": 0}, "mean_difference": 0.0133, "mean_absolute_difference_as_percent_of_the_mean_size": 1.5, "mean_absolute_difference_in_changes_between_members_as_percent_of_their_mean_size": 0.4}, "BEEF-vdW against rev-vdW-DF2": {"on_each_member's_sign": {"agree": 3, "disagree": 0}, "on_each_pair's_order": {"agree": 3, "disagree": 0}, "mean_difference": 0.12, "mean_absolute_difference_as_percent_of_the_mean_size": 13.6, "mean_absolute_difference_in_changes_between_members_as_percent_of_their_mean_size": 4.5}}}]}